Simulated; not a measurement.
{"formula": "RaCuCmSe3", "space_group": "Cmcm", "property": "orbital make-up of the electronic states", "method": {"name": "r²SCAN+rVV10, with Löwdin's projections of the states", "program": "our DFT code", "known_error": "In our tests on 61 crystals, our DFT code and VASP agreed within 0.05 eV on a centre and 1 point on a share nine times in ten, but another choice of orbitals often changes a share by 10 to 60% of itself, and typically moves a centre by 0.1 eV, or by 0.3 for an early metal's d and 0.7 for a metal's p."}, "notes": ["Our DFT code projects the states on free atoms' orbitals, made orthogonal by Löwdin's method, and our own script averages over energy, so counts and shares are approximate.", "A shell's centre is the mean energy of the middle 80% of its filled states, over all its element's atoms, and its marks are the means around their 10% and 90% points. Its count includes its share of the bonds, so a formally empty shell has one too.", "Energies are from the valence-band top, and states are counted down to −12 eV, or −17 for Cm 6d and Se 4p. A shell may have gaps between its marks, so its centre is a mean and needn't be a level. Weight in a distant band can pull a mark far out, and the centre too.", "In reality the 5f states of Cm are much changed by spin–orbit coupling and by correlation, which are left out, so their figures are only a rough guide.", "The shares of the highest filled and the lowest empty state are means over any states that are degenerate with them. Those within 0.3 eV can differ, since a flatter band nearby can outweigh that state.", "The rest of the states lies in shells that aren't named, such as most elements' outer s, or in no orbital, as between the atoms. Most metals' empty p shells aren't projected on, so their neighbours' counts and shares take in part of that weight.", "The empty d shell of Ra is projected on for the shares, and not for the counts.", "The d shells of Ra and Cm are wide enough to take in part of the neighbours' states, so their weight in the filled states can be too high.", "These states are calculated without spin–orbit coupling, which would split Se 4p.", "The remaining notes are on the crystal's structure and ground state.", "Nearly all the compounds of Cm and Ra from which the hull is built are copies of like elements' compounds, so a missing competing phase is likelier than usual.", "The gap in r²SCAN+rVV10 is typically 20 to 30% too narrow, by our tests.", "With spin–orbit coupling a gap in r²SCAN+rVV10 is usually too narrow, so it needn't be nearer the real one than the gap without.", "r²SCAN+rVV10 can choose the wrong magnetic order, or give one to a crystal that really has none."], "caution": "The crystal's structure or ground state is in some doubt; see the notes after the results.", "values": {"filled_shells": {"Cu 3d": {"electrons_per_atom": 9.8, "centre_eV": -1.7, "lower_mark_eV": -3.1, "upper_mark_eV": -0.6}, "Cm 6d": {"electrons_per_atom": 2.0, "centre_eV": null, "lower_mark_eV": null, "upper_mark_eV": -1.1}, "Cm 5f": {"electrons_per_atom": 7.2, "centre_eV": -2.87, "lower_mark_eV": -3.3, "upper_mark_eV": -2.1}, "Se 4p": {"electrons_per_atom": 4.9, "centre_eV": -2.56, "lower_mark_eV": -4.2, "upper_mark_eV": -0.7}}, "shares_within_0.3_eV_of_the_valence_band_top_percent": {"Se 4p": 52, "Cu 3d": 36, "Cm 5f": 6, "Cm 6d": 2, "Ra 6d": 2, "the rest": 2}, "shares_within_0.3_eV_of_the_conduction_band_bottom_percent": {"Cm 6d": 45, "Ra 6d": 36, "Se 4p": 5, "Cm 5f": 5, "Cu 3d": 4, "the rest": 6}, "shares_of_the_highest_filled_state_percent": {"Se 4p": 57, "Cu 3d": 33, "Cm 5f": 8, "the rest": 1}, "shares_of_the_lowest_empty_state_percent": {"Cm 6d": 46, "Ra 6d": 39, "Cu 3d": 5, "Se 4p": 3, "the rest": 6}}, "structure": {"cell": {"a": 4.227, "b": 14.231, "c": 10.803}, "sites": [["Ra", "4c", 0, 0.2559, 0.25], ["Cu", "4c", 0, 0.5347, 0.25], ["Cm", "4a", 0, 0, 0], ["Se", "4c", 0, 0.9364, 0.25], ["Se", "8f", 0, 0.3662, 0.5633]], "relaxed_in": "r²SCAN+rVV10", "starting_structure": "a guess, made by putting other elements into another crystal's structure, with its cell estimated from like compounds, by learned potentials and a fit to DFT's volumes"}, "ground_state": {"method": "r²SCAN+rVV10", "program": "our DFT code", "energy_above_hull_meV_per_atom": 0, "magnetic_order": "antiferromagnetic"}, "notes_on_the_results": {"notes": ["Part of Cm 6d lies far down, among the s bands, which pull its lower mark down to −12.7 eV, and can pull its centre too, which comes out at −3.99 eV, so neither is given as a value.", "The remaining notes are on the crystal's structure and ground state.", "The ground state's band edges weren't searched for again with spin–orbit coupling, so its gap with that may be too wide."]}, "run_times": {"this_property": ["Our DFT code, r²SCAN+rVV10 single point with density of states, 2 runs (24 atoms, 36 k-points, 280-point k-mesh for the density of states, spin-polarised): 5.6 to 9.7 min each on 16 vCPUs.", "Of these, the runs added for the analysis of the shells (methods run: r²SCAN+rVV10) used 90 vCPU-minutes.", "Of these, the runs added for the analysis of the band edges (methods run: r²SCAN+rVV10) used 2.6 vCPU-hours.", "A calculation may also rest on runs that weren't added for it."]}}